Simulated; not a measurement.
{"series": "Adsorption of AlMe2Cl on GaN(0001), beyond DFT", "what_changes": "how the surface is ended", "about": "These values are gathered from the members' own records, and the series may have further members that aren't given here. A pair of members is compared in the methods that have both. The methods disagree on it if two put it in opposite orders, each by more than any stated margin, and it's otherwise too close to tell if one is within that margin. Signs are counted likewise. A percentage is null where the mean size is within the margin. Agreement between methods doesn't show that they're right.", "quantities": [{"quantity": "adsorption energy, in eV", "methods_and_checks": ["Plane-wave PAW DFT, with one adsorbate in a periodic slab's cell. A learned potential proposed the poses, r²SCAN+rVV10 relaxed the best, and the other functionals took its lowest structure, which they relaxed again on metals and left as it was elsewhere, so another form may be lower in them. Each value is for the lowest structure found in which the adsorbate stays whole, counted from the clean slab and the free adsorbate, and is negative for binding. A member that reacted in every start, or in effect in its lowest structure, is missing. Reactions weren't searched for and no barrier was calculated, so a member with no remark on a lower product may be only metastable too. Members can also differ in their cell, as each one's coverage shows, and unlike surfaces in their slab's thickness and in how fully they're ended. The methods beyond DFT are single points on r²SCAN+rVV10's structures. The RPA takes the whole slab and PBEsol's orbitals, and rSE adds renormalised single excitations. A CCSD(T)-corrected value is RPA+rSE's on the slab, or failing that r²SCAN+rVV10's, plus CCSD(T)'s difference from it on a capped cluster."], "members": [{"member": "GaN(0001), with NH₂ on three in four of the top Ga atoms and NH₃ on the rest", "note": "1.0 per nm²; Al bonded to the surface's N at 2.03 Å, hydrogen-bonded; counted from the monomer, though its vapour can be largely dimers; in r²SCAN+rVV10 its class is unchecked against measurements; in RPA+rSE its class is unchecked against measurements", "RPA+rSE": -1.27, "RPA": -1.12, "r²SCAN+rVV10": -1.4, "rev-vdW-DF2": -1.15, "RPBE-D3": -1.24, "HSE06-D3": -1.46, "ωB97M-V": -1.38}, {"member": "GaN(0001), with OH on three in four of the top Ga atoms and H₂O on the rest", "note": "1.0 per nm²; Al bonded to the surface's O at 1.87 Å, hydrogen-bonded; counted from a metastable form of the clean slab; counted from the monomer, though its vapour can be largely dimers; in r²SCAN+rVV10 its class is unchecked against measurements; in RPA+rSE its class is unchecked against measurements", "RPA+rSE": -1.6, "RPA": -1.43, "r²SCAN+rVV10": -1.75, "rev-vdW-DF2": -1.49, "RPBE-D3": -1.34, "HSE06-D3": -1.8, "ωB97M-V": -1.67}], "agreement": {"margin": 0.05, "all methods": {"on_each_member's_sign": {"agree": 2, "disagree": 0}, "on_each_pair's_order": {"agree": 1, "disagree": 0}}, "RPA against RPA+rSE": {"on_each_member's_sign": {"agree": 2, "disagree": 0}, "on_each_pair's_order": {"agree": 1, "disagree": 0}, "mean_difference": 0.16, "mean_absolute_difference_as_percent_of_the_mean_size": 11.1, "mean_absolute_difference_in_changes_between_members_as_percent_of_their_mean_size": 6.1}, "r²SCAN+rVV10 against RPA+rSE": {"on_each_member's_sign": {"agree": 2, "disagree": 0}, "on_each_pair's_order": {"agree": 1, "disagree": 0}, "mean_difference": -0.14, "mean_absolute_difference_as_percent_of_the_mean_size": 9.8, "mean_absolute_difference_in_changes_between_members_as_percent_of_their_mean_size": 6.1}, "rev-vdW-DF2 against RPA+rSE": {"on_each_member's_sign": {"agree": 2, "disagree": 0}, "on_each_pair's_order": {"agree": 1, "disagree": 0}, "mean_difference": 0.115, "mean_absolute_difference_as_percent_of_the_mean_size": 8.0, "mean_absolute_difference_in_changes_between_members_as_percent_of_their_mean_size": 3.0}, "RPBE-D3 against RPA+rSE": {"on_each_member's_sign": {"agree": 2, "disagree": 0}, "on_each_pair's_order": {"agree": 1, "disagree": 0}, "mean_difference": 0.145, "mean_absolute_difference_as_percent_of_the_mean_size": 10.1, "mean_absolute_difference_in_changes_between_members_as_percent_of_their_mean_size": 69.7}, "HSE06-D3 against RPA+rSE": {"on_each_member's_sign": {"agree": 2, "disagree": 0}, "on_each_pair's_order": {"agree": 1, "disagree": 0}, "mean_difference": -0.195, "mean_absolute_difference_as_percent_of_the_mean_size": 13.6, "mean_absolute_difference_in_changes_between_members_as_percent_of_their_mean_size": 3.0}, "ωB97M-V against RPA+rSE": {"on_each_member's_sign": {"agree": 2, "disagree": 0}, "on_each_pair's_order": {"agree": 1, "disagree": 0}, "mean_difference": -0.09, "mean_absolute_difference_as_percent_of_the_mean_size": 6.3, "mean_absolute_difference_in_changes_between_members_as_percent_of_their_mean_size": 12.1}}}]}